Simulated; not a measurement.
{"series": "Pairs of N on a site of O with a defect on a site of O in wurtzite ZnO, at the charge -1", "what_changes": "the partner", "about": "These values are gathered from the members' own records, and the series may have further members that aren't given here. A pair of members is compared in the methods that have both. The methods disagree on it if two put it in opposite orders, each by more than any stated margin, and it's otherwise too close to tell if one is within that margin. Signs are counted likewise. A percentage is null where the mean size is within the margin. Agreement between methods doesn't show that they're right.", "quantities": [{"quantity": "the relaxation volume with the Fermi level tied to the valence band's edge, in Å³", "methods_and_checks": ["Plane-wave PAW DFT, from supercells' stresses, with each method on its own lattice. Against measurements, and as a share of their mean size, HSE06 missed the volumes of 12 dopants in Si, Ge, GaAs and diamond by 20% on average, the pressure shifts of 16 levels in Si, Ge, GaAs and InP by 19%, and the traceless dipoles of 6 defects in Si and diamond by 26%, with every clear sign right. Most of those levels' shifts are largely the band's own. No other host was checked, and so no oxide or nitride."], "members": [{"member": "N on a site of O", "HSE06": 0.9, "DD-r²SCAN": 0.9, "r²SCAN": -0.1, "HSEsol": 0.6}, {"member": "S on a site of O", "HSE06": 13.1, "DD-r²SCAN": 12.7, "r²SCAN": 11.9}, {"member": "a vacancy of O", "HSE06": -6.3, "DD-r²SCAN": -7.4, "r²SCAN": -8.4}], "agreement": {"margin": 0.7, "all methods": {"on_each_member's_sign": {"agree": 2, "disagree": 0, "too_close_to_tell": 1}, "on_each_pair's_order": {"agree": 3, "disagree": 0}}, "DD-r²SCAN against HSE06": {"on_each_member's_sign": {"agree": 3, "disagree": 0}, "on_each_pair's_order": {"agree": 3, "disagree": 0}, "mean_difference": -0.5, "mean_absolute_difference_as_percent_of_the_mean_size": 7.4, "mean_absolute_difference_in_changes_between_members_as_percent_of_their_mean_size": 5.7}, "r²SCAN against HSE06": {"on_each_member's_sign": {"agree": 2, "disagree": 0, "too_close_to_tell": 1}, "on_each_pair's_order": {"agree": 3, "disagree": 0}, "mean_difference": -1.43, "mean_absolute_difference_as_percent_of_the_mean_size": 21.2, "mean_absolute_difference_in_changes_between_members_as_percent_of_their_mean_size": 5.7}}}]}